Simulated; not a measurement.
{"material": "Pa-3 CoS₂(100) on F-43m BN(100)", "family": "metals on semiconductors and insulators", "design": {"substrate": "BN F-43m", "film": "CoS2", "fit": 1}, "method": "One abrupt interface between two stoichiometric slabs in vacuum, at 0 K, with the film strained to the substrate. Indices are on the axes of each space group's standard setting. Each crystal was relaxed beforehand in r²SCAN+rVV10 in VASP. The learned potential PET-MAD ranked its faces and endings, and with D3 chose the arrangement, and but for magnetic metals and some other magnets set the film's thinning and inner displacements and each slab's far face, which DFT holds as they are. r²SCAN+rVV10 in our DFT code (PAW, 480 eV, dipole correction) relaxed up to 6 Å on each side of the interface, and the same atoms of each slab alone, for up to three pairs of endings. The values are those of the pair with the highest work of separation less the cost of its two cuts, which is the potential's less what the bare slabs gain in DFT. Band edges are those of the unstrained bulk crystals in HSE06, plus any spin–orbit shift from r²SCAN in VASP, lined up by the atoms' potentials in each slab's middle, and followed to the interface along any field there.", "check_against_measurements": {"summary": "The barriers were compared with published measurements on 249 pairs, whatever face was measured and with a pair's two barriers related by its measured gap, and were 0.45 eV off for electrons and 0.53 for holes (root mean square), with the largest misses on wide gaps. Their differences between two substrates under one metal beat predicting none, though for electrons only narrowly without the gaps of over 5 eV, but those between two metals on one substrate didn't: they were 0.44 eV off against 0.38, though 70% of those measured at 0.2 eV or more had the right sign. The works were compared with those of 62 pairs, mostly from liquid drops on ceramics or glass and then raised by 28% (the median by which the solid metals' calculated surface energies exceed their liquids' measured surface tensions), and were 0.76 J/m² too high on average, most of all on nitrides, SiC and diamond, and their differences were worse than predicting none (1.04 against 0.54 J/m²). The dipole is unchecked. Where two metals' barriers were calculated to differ by 0.65 eV or more, the measured difference was typically a third of that, so a ranking of metals is the calculation's, and may not hold in real contacts. The 25 electron barriers that were calculated at 0.6 eV or less, with 1.5 eV or more for holes, were 0.5 eV too low on average. About a fifth of the library was added after this comparison: most of its magnets, ordered alloys and semimetals, every crystal of over 24 atoms, and those with Pr, Nd or a noble gas. Eleven electron barriers with those metals, seven of them Cr's, were then 0.77 eV off, or 0.43 without Cr on BN, which was 2.2 eV too low. Three more were stopped unfinished.", "properties": {"electron barrier": {"bar": "missed, with an error in a change of substrate of 0.63 eV, against a bar of 0.40 and 1.31 for predicting no change", "least_change_taken_as_resolved": "0.65 eV"}, "hole barrier": {"bar": "missed, with an error in a change of substrate of 0.80 eV, against a bar of 0.40 and 1.71 for predicting no change", "least_change_taken_as_resolved": "0.8 eV"}}, "failed": {"a barrier's change between two metals on one substrate": "an error of 0.44 eV, against a bar of 0.40 and 0.38 for predicting no change", "work of separation": "an error in a change of 1.04 J/m², against a bar of 0.45 and 0.54 for predicting no change"}}, "known_limit": "Against measurements of liquid metals on crystals with a gap, this method's works of separation did worse than predicting no change. They are those of ideal, clean faces, and can be many times the measured ones, above all on diamond, SiC and nitrides. Our DFT code often warns that a k-mesh, which is shifted off Γ, lacks the crystal's symmetry. For 107 bulk crystals with that warning, the HSE06 gaps were within 0.1 eV of VASP's. Its effect on the slabs is untested.", "warnings": ["r²SCAN often makes a magnetic metal's moments too large, as it may CoS₂'s.", "Nothing tests how far the two crystals would react in time, or whether this interface could be grown. Other faces, endings or oxygen contents can give very different values."], "caution": "Some of these results are doubtful; see the notes after them.", "substrate": {"formula": "BN", "space_group": "F-43m", "lattice_lengths_A": [3.611, 3.611, 3.611], "face": "(100)", "cells_in_the_ending": 2, "outer_planes_before_relaxing": "B, N₂ at 0.9 Å, B₂ at 1.8 Å, N₂ at 2.7 Å", "on_the_relaxed_bare_face": "each element's outermost atom lies at a depth of 0.0 Å for B and 0.4 Å for N", "hse06_gap_eV": 5.79, "r2scan_rvv10_gap_without_spin_orbit_coupling_eV": 4.96, "spin_orbit_coupling_included": false, "bare_ionisation_energy_eV": 6.33, "bare_electron_affinity_eV": 0.53}, "film": {"formula": "CoS2", "space_group": "Pa-3", "lattice_lengths_A": [5.504, 5.504, 5.504], "face": "(100)", "cells_in_the_ending": 1, "outer_planes_before_relaxing": "S₂, Co₂ at 0.6 Å, S₂ at 1.2 Å, S₂ at 2.8 Å", "on_the_relaxed_bare_face": "each element's outermost atom lies at a depth of 0.0 Å for S and 0.7 Å for Co", "note": "The lattice lengths are the unstrained crystal's, and the bare levels the strained film's.", "bare_work_function_eV": 5.03}, "fit": "2 cells of CoS₂(100) on 10 of BN(100), with [01-1] along [02-1], in 65.2 Å² and 220 atoms; the film is strained by +3.7% and +3.7% in the plane and −4.1% along its normal", "values": {"electron_barrier_eV": 4.34, "hole_barrier_eV": 1.45, "work_of_separation_J_per_m2": 0.88, "shortest_distance_across_A": 1.85, "interface_dipole_eV": 0.16}, "standard_errors": {}, "definitions": {"electron_barrier_eV": "The substrate's conduction edge less the Fermi level.", "hole_barrier_eV": "The Fermi level less the substrate's valence edge.", "work_of_separation_J_per_m2": "The energy to part the interface into two relaxed slabs, with the film still strained.", "shortest_distance_across_A": "The shortest distance between an atom of the substrate and one of the film.", "interface_dipole_eV": "How far joining raises the film's levels against the substrate's, from where a common vacuum level puts them."}, "search": ["the learned potential PET-MAD, with D3's dispersion, relaxed 32 placings of 2 pairs of endings, and has a work of separation of 0.98 J/m² for this one", "BN(100) is made neutral by a partly filled outer plane, and ends, before relaxing and in 2 cells of its face, in B, N₂ at 0.9 Å, B₂ at 1.8 Å, N₂ at 2.7 Å", "CoS₂ ends, before relaxing and in one cell of its face, in S₂, Co₂ at 0.6 Å, S₂ at 1.2 Å, S₂ at 2.8 Å", "the potential has no spin, and was given Ni in place of Co", "in the search, magnetic CoS₂ kept its bulk's structure throughout"], "other_endings": ["in the same DFT with BN ending in N, B₂ at 0.9 Å, N₂ at 1.8 Å, B₂ at 2.7 Å, which ranks 0.60 J/m² behind: electron barrier 1.20 eV, hole barrier 4.59 eV, dipole −0.53 eV and work of separation 0.30 J/m², with a bare ionisation energy of 10.15 eV for BN and S–N nearest across (its joined cell's furthest atom, of B, moved 0.30 Å; less sure, for states deep in a bare slab's gap)"], "bonding": "shortest distance across 1.85 Å (S–B, the film's atom first); contacts within 1.17 times their covalent radii and 0.7 Å of both atoms' shortest: S–B 6.1 per nm² at 1.85–2.13 Å, Co–B 1.5 per nm² at 2.16 Å", "magnetism": ["bulk CoS₂ is ferromagnetic, with 1.0 µB on Co and 1.0 µB for each formula unit, which came lowest from 6 collinear starts in VASP's r²SCAN before it was relaxed, by 59 meV for each magnetic atom; longer and non-collinear orders weren't tried, and the real crystal's may differ", "in our DFT code's spheres, which differ from VASP's, its magnetic atoms nearest the interface have 1.0 to 1.7 µB on Co, against 1.1 µB on Co at the bare face; inside the slab they have 1.0 to 1.1 µB on Co", "with spins started as in the bulk, the joined cell has 22.0 µB, and its parts 20.0"], "moments_of_the_structures_atoms_bohr_magnetons": [0.0, 0.0, -0.0, 0.0, 0.0, 0.0, 0.0, -0.0, -0.0, 0.0, 0.0, -0.0, 0.0, 0.0, 0.0, 0.0, -0.0, 0.0, -0.0, -0.0, -0.0, 0.0, 0.0, 0.0, -0.0, 0.01, 0.0, 0.0, -0.0, 0.03, 0.03, -0.0, -0.0, 0.0, 0.0, 0.0, 0.0, -0.0, 0.0, 0.0, -0.0, 0.0, 0.0, 0.0, 0.0, -0.0, 0.0, -0.0, -0.0, 0.0, 0.0, -0.0, -0.0, 0.0, -0.0, 0.0, 0.0, -0.0, 0.0, -0.0, -0.0, -0.13, 0.08, 0.0, 0.0, 0.0, 0.0, 0.0, 0.0, 0.0, 0.0, 0.0, -0.0, -0.0, -0.0, -0.0, -0.0, -0.0, 0.0, 0.0, 0.0, 0.0, -0.0, 0.0, 0.0, 0.0, 0.0, 0.0, 0.0, 0.01, -0.0, 0.0, 0.0, 0.05, -0.02, -0.01, -0.0, 0.0, 0.0, 0.0, 0.0, 0.0, 0.0, -0.0, -0.0, 0.0, 0.0, 0.0, 0.0, 0.0, 0.0, -0.0, 0.0, 0.0, 0.0, 0.0, -0.0, 0.0, 0.0, -0.0, -0.0, 0.02, 0.02, -0.0, -0.0, 0.17, 0.12, 0.0, -0.0, -0.0, 0.0, 0.0, 0.0, 0.0, -0.0, -0.0, 0.0, 0.0, 0.0, 0.0, -0.0, 0.0, -0.0, -0.0, -0.0, -0.0, 0.0, 0.0, 0.0, -0.0, -0.0, 0.0, 0.0, -0.01, -0.01, -0.0, -0.0, -0.07, -0.12, 0.0, -0.06, -0.06, 1.2, 1.19, -0.05, -0.05, 0.0, 0.0, 0.93, 0.93, -0.02, -0.02, -0.02, -0.02, 1.03, 1.06, -0.02, -0.02, -0.03, -0.03, 1.1, 1.1, 0.01, 0.01, 0.01, -0.02, 1.56, 1.66, 0.02, 0.01, -0.06, -0.06, 1.19, 1.19, -0.05, -0.05, 0.0, 0.0, 0.92, 0.94, -0.02, -0.02, -0.02, -0.02, 0.98, 0.98, -0.02, -0.03, -0.03, -0.03, 1.07, 1.25, 0.0, 0.0, -0.05, -0.02, 1.22, 1.02, -0.02, -0.01], "structure": {"cell_A": [[-2.553, 7.659, 0.0], [-7.659, -2.553, 0.0], [0.0, 0.0, 40.32]], "symbols": "B N N B B N N B B N N B B N N B B N N B B N N B B N N B B N N B B N N B B N N B B N N B B N N B B N N B B N N B B N N B B N N B B N N B B N N B B N N B B N N B B N N B B N N B B N N B B N N B B N N B B N N B B N N B B N N B B N N B B N N B B N N B B N N B B N N B B N N B B N N B B N N B B N N B B N N B B N N B B N N B S S Co Co S S S S Co Co S S S S Co Co S S S S Co Co S S S S Co Co S S S S Co Co S S S S Co Co S S S S Co Co S S S S Co Co S S S S Co Co S S", "substrate_atoms": 160, "positions_from_the_learned_potential_A": [[-5.11, 0.0, 6.64], [-5.11, 3.84, 7.02], [-5.11, 1.27, 7.03], [-6.38, 3.83, 7.93], [-6.38, 1.28, 7.93], [-6.37, 2.55, 8.84], [-3.84, 2.55, 8.84], [-5.11, 0.0, 9.74], [-5.11, 2.55, 9.74], [-5.11, 3.83, 10.63], [-5.11, 1.28, 10.63], [-6.38, 3.83, 11.54], [-6.38, 1.28, 11.54], [-6.38, 2.55, 12.44], [-3.83, 2.55, 12.44], [-5.11, 0.0, 13.34], [-5.11, 2.55, 13.34], [-5.11, 3.83, 14.24], [-5.11, 1.28, 14.24], [-3.83, 1.28, 15.15], [-6.38, 1.28, 15.15], [-6.38, 2.55, 16.05], [-3.83, 2.55, 16.05], [-5.11, -0.0, 16.95], [-5.11, 2.55, 16.96], [-5.12, 3.84, 17.85], [-5.11, 1.26, 17.85], [-3.81, 1.26, 18.76], [-6.4, 1.27, 18.78], [-6.32, 2.55, 19.64], [-3.85, 2.54, 19.63], [-5.08, 2.45, 20.19], [-7.66, 2.55, 6.64], [-5.11, -1.27, 7.02], [-7.66, 3.82, 7.03], [-6.38, -1.28, 7.93], [-8.93, 3.83, 7.93], [-8.92, 5.11, 8.84], [-6.4, 5.11, 8.84], [-7.66, 2.55, 9.74], [-7.66, 5.11, 9.74], [-5.11, -1.28, 10.63], [-7.66, 3.83, 10.63], [-6.38, -1.28, 11.54], [-8.94, 3.83, 11.54], [-8.94, 5.11, 12.44], [-6.38, 5.11, 12.44], [-7.66, 2.55, 13.34], [-7.66, 5.11, 13.34], [-5.11, -1.28, 14.24], [-7.66, 3.83, 14.24], [-6.38, 3.83, 15.15], [-8.94, 3.83, 15.15], [-8.94, 5.11, 16.05], [-6.38, 5.11, 16.05], [-7.66, 2.56, 16.96], [-7.66, 5.11, 16.97], [-5.11, -1.26, 17.85], [-7.66, 3.82, 17.86], [-6.39, 3.86, 18.81], [-8.94, 3.83, 18.81], [-8.89, 5.12, 19.66], [-6.43, 5.14, 19.65], [-7.67, 5.35, 20.28], [-0.0, 0.0, 6.64], [-7.66, 1.29, 7.02], [-7.66, -1.28, 7.03], [-1.28, 3.83, 7.93], [-1.28, 1.28, 7.93], [-1.26, 2.55, 8.84], [-6.4, -0.0, 8.84], [-10.21, 5.11, 9.74], [-7.66, 0.0, 9.74], [-7.66, 1.28, 10.63], [-7.66, -1.28, 10.63], [-1.28, 3.83, 11.54], [-1.28, 1.28, 11.54], [-1.28, 2.55, 12.44], [-6.38, 0.0, 12.44], [-7.66, -2.55, 13.34], [-7.66, 0.0, 13.34], [-7.66, 1.28, 14.24], [-7.66, -1.28, 14.24], [-6.38, -1.28, 15.15], [-1.28, 1.28, 15.15], [-1.28, 2.55, 16.05], [-6.38, 0.0, 16.05], [-10.21, 5.1, 16.95], [-7.66, 0.0, 16.96], [-7.66, 1.29, 17.84], [-7.65, -1.28, 17.83], [-6.4, -1.27, 18.79], [-1.26, 1.26, 18.75], [-1.25, 2.54, 19.6], [-6.46, 0.01, 19.66], [-7.71, 0.01, 20.28], [-2.56, 2.55, 6.64], [-2.55, 6.39, 7.02], [-2.55, 3.82, 7.03], [-3.83, 6.38, 7.93], [-3.83, 3.83, 7.93], [-3.82, 5.11, 8.84], [-8.95, 2.55, 8.84], [-2.55, 2.55, 9.74], [-2.55, 5.11, 9.74], [-2.55, 6.38, 10.63], [-2.55, 3.83, 10.63], [-3.83, 6.38, 11.54], [-3.83, 3.83, 11.54], [-3.83, 5.11, 12.44], [-8.94, 2.55, 12.44], [-2.55, 2.55, 13.34], [-2.55, 5.11, 13.34], [-2.55, 6.38, 14.24], [-2.55, 3.83, 14.24], [-1.28, 3.83, 15.15], [-3.83, 3.83, 15.15], [-3.83, 5.11, 16.05], [-8.94, 2.55, 16.05], [-2.55, 2.55, 16.95], [-2.55, 5.11, 16.96], [-2.54, 6.39, 17.83], [-2.56, 3.81, 17.83], [-1.29, 3.83, 18.77], [-3.85, 3.84, 18.76], [-3.82, 5.12, 19.59], [-9.01, 2.55, 19.62], [-2.61, 4.98, 20.26], [-5.11, 5.11, 6.64], [-2.55, 1.29, 7.02], [-5.11, 6.38, 7.03], [-3.83, 1.28, 7.93], [-3.83, -1.28, 7.93], [-3.82, -0.0, 8.84], [-1.29, -0.0, 8.84], [-5.11, 5.11, 9.74], [-2.55, 0.0, 9.74], [-2.55, 1.28, 10.63], [-5.11, 6.38, 10.63], [-3.83, 1.28, 11.54], [-3.83, -1.28, 11.54], [-3.83, 0.0, 12.44], [-1.28, 0.0, 12.44], [-5.11, 5.11, 13.34], [-2.55, 0.0, 13.34], [-2.55, 1.28, 14.24], [-5.11, 6.38, 14.24], [-3.83, 6.38, 15.15], [-3.83, -1.28, 15.15], [-3.83, 0.0, 16.05], [-1.28, 0.0, 16.05], [-5.11, 5.11, 16.95], [-2.55, -0.0, 16.95], [-2.55, 1.29, 17.83], [-5.11, 6.37, 17.82], [-3.82, 6.38, 18.74], [-3.8, -1.26, 18.77], [-3.74, -0.01, 19.62], [-1.28, -0.02, 19.56], [-2.48, 0.12, 20.25], [-6.87, 1.78, 33.68], [-6.71, -1.49, 33.68], [-4.59, 1.35, 33.1], [-8.42, 0.07, 33.1], [-2.32, 0.91, 32.52], [-2.48, 4.18, 32.52], [-7.58, 0.35, 31.04], [-9.98, 4.74, 31.04], [-3.32, 3.9, 30.46], [-2.04, 0.07, 30.46], [-1.6, 2.34, 29.88], [-9.42, 3.06, 29.88], [-6.87, 1.78, 28.4], [-6.71, -1.49, 28.4], [-4.59, 1.35, 27.82], [-8.42, 0.07, 27.82], [-2.32, 0.91, 27.24], [-2.48, 4.18, 27.24], [-7.58, 0.35, 25.76], [-9.98, 4.74, 25.76], [-3.32, 3.9, 25.18], [-2.04, 0.07, 25.18], [-1.6, 2.34, 24.6], [-9.42, 3.06, 24.6], [-6.87, 1.78, 23.12], [-6.71, -1.49, 23.12], [-4.59, 1.35, 22.54], [-8.42, 0.07, 22.54], [-2.32, 0.91, 21.96], [-2.48, 4.18, 21.96], [-4.31, 6.89, 33.68], [-4.16, 3.62, 33.68], [-9.7, 3.9, 33.1], [-5.87, 5.18, 33.1], [-7.43, 3.46, 32.52], [-5.03, -0.93, 32.52], [-5.03, 5.46, 31.04], [-4.87, 2.19, 31.04], [-5.87, -1.21, 30.46], [-7.15, 2.62, 30.46], [-6.71, 4.9, 29.88], [-4.31, 0.51, 29.88], [-4.31, 6.89, 28.4], [-4.16, 3.62, 28.4], [-9.7, 3.9, 27.82], [-5.87, 5.18, 27.82], [-7.43, 3.46, 27.24], [-5.03, -0.93, 27.24], [-5.03, 5.46, 25.76], [-4.87, 2.19, 25.76], [-5.87, -1.21, 25.18], [-7.15, 2.62, 25.18], [-6.71, 4.9, 24.6], [-4.31, 0.51, 24.6], [-4.31, 6.89, 23.12], [-4.16, 3.62, 23.12], [-9.7, 3.9, 22.54], [-5.87, 5.18, 22.54], [-7.43, 3.46, 21.96], [-5.03, -0.93, 21.96]], "relaxed_positions_A": [[-5.11, 0.0, 6.64], [-5.11, 3.84, 7.02], [-5.11, 1.27, 7.03], [-6.38, 3.83, 7.93], [-6.38, 1.28, 7.93], [-6.37, 2.55, 8.84], [-3.84, 2.55, 8.84], [-5.11, 0.0, 9.74], [-5.11, 2.55, 9.74], [-5.11, 3.83, 10.63], [-5.11, 1.28, 10.63], [-6.38, 3.83, 11.54], [-6.38, 1.28, 11.54], [-6.38, 2.55, 12.44], [-3.83, 2.55, 12.44], [-5.11, 0.0, 13.34], [-5.11, 2.55, 13.34], [-5.11, 3.83, 14.24], [-5.11, 1.28, 14.24], [-3.83, 1.28, 15.15], [-6.38, 1.28, 15.15], [-6.38, 2.55, 16.05], [-3.83, 2.55, 16.05], [-5.1, -0.01, 16.95], [-5.11, 2.55, 16.95], [-5.11, 3.84, 17.85], [-5.1, 1.26, 17.85], [-3.82, 1.25, 18.77], [-6.39, 1.26, 18.76], [-6.39, 2.56, 19.65], [-3.87, 2.54, 19.68], [-5.14, 2.52, 20.11], [-7.66, 2.55, 6.64], [-5.11, -1.27, 7.02], [-7.66, 3.82, 7.03], [-6.38, -1.28, 7.93], [-8.93, 3.83, 7.93], [-8.92, 5.11, 8.84], [-6.4, 5.11, 8.84], [-7.66, 2.55, 9.74], [-7.66, 5.11, 9.74], [-5.11, -1.28, 10.63], [-7.66, 3.83, 10.63], [-6.38, -1.28, 11.54], [-8.94, 3.83, 11.54], [-8.94, 5.11, 12.44], [-6.38, 5.11, 12.44], [-7.66, 2.55, 13.34], [-7.66, 5.11, 13.34], [-5.11, -1.28, 14.24], [-7.66, 3.83, 14.24], [-6.38, 3.83, 15.15], [-8.94, 3.83, 15.15], [-8.94, 5.11, 16.05], [-6.38, 5.11, 16.05], [-7.66, 2.55, 16.95], [-7.66, 5.1, 16.96], [-5.1, -1.27, 17.85], [-7.67, 3.81, 17.85], [-6.41, 3.85, 18.77], [-8.96, 3.83, 18.79], [-8.85, 5.11, 19.64], [-6.45, 5.11, 19.63], [-7.66, 5.15, 20.46], [-0.0, 0.0, 6.64], [-7.66, 1.29, 7.02], [-7.66, -1.28, 7.03], [-1.28, 3.83, 7.93], [-1.28, 1.28, 7.93], [-1.26, 2.55, 8.84], [-6.4, -0.0, 8.84], [-10.21, 5.11, 9.74], [-7.66, 0.0, 9.74], [-7.66, 1.28, 10.63], [-7.66, -1.28, 10.63], [-1.28, 3.83, 11.54], [-1.28, 1.28, 11.54], [-1.28, 2.55, 12.44], [-6.38, 0.0, 12.44], [-7.66, -2.55, 13.34], [-7.66, 0.0, 13.34], [-7.66, 1.28, 14.24], [-7.66, -1.28, 14.24], [-6.38, -1.28, 15.15], [-1.28, 1.28, 15.15], [-1.28, 2.55, 16.05], [-6.38, 0.0, 16.05], [-10.21, 5.11, 16.95], [-7.66, -0.0, 16.95], [-7.67, 1.29, 17.86], [-7.65, -1.28, 17.86], [-6.36, -1.28, 18.78], [-1.25, 1.27, 18.78], [-1.21, 2.56, 19.7], [-6.39, 0.01, 19.65], [-7.61, 0.03, 20.26], [-2.56, 2.55, 6.64], [-2.55, 6.39, 7.02], [-2.55, 3.82, 7.03], [-3.83, 6.38, 7.93], [-3.83, 3.83, 7.93], [-3.82, 5.11, 8.84], [-8.95, 2.55, 8.84], [-2.55, 2.55, 9.74], [-2.55, 5.11, 9.74], [-2.55, 6.38, 10.63], [-2.55, 3.83, 10.63], [-3.83, 6.38, 11.54], [-3.83, 3.83, 11.54], [-3.83, 5.11, 12.44], [-8.94, 2.55, 12.44], [-2.55, 2.55, 13.34], [-2.55, 5.11, 13.34], [-2.55, 6.38, 14.24], [-2.55, 3.83, 14.24], [-1.28, 3.83, 15.15], [-3.83, 3.83, 15.15], [-3.83, 5.11, 16.05], [-8.94, 2.55, 16.05], [-2.55, 2.55, 16.95], [-2.55, 5.11, 16.95], [-2.56, 6.39, 17.84], [-2.56, 3.81, 17.85], [-1.29, 3.84, 18.79], [-3.84, 3.84, 18.75], [-3.82, 5.12, 19.61], [-9.06, 2.56, 19.64], [-2.62, 4.98, 20.36], [-5.11, 5.11, 6.64], [-2.55, 1.29, 7.02], [-5.11, 6.38, 7.03], [-3.83, 1.28, 7.93], [-3.83, -1.28, 7.93], [-3.82, -0.0, 8.84], [-1.29, -0.0, 8.84], [-5.11, 5.11, 9.74], [-2.55, 0.0, 9.74], [-2.55, 1.28, 10.63], [-5.11, 6.38, 10.63], [-3.83, 1.28, 11.54], [-3.83, -1.28, 11.54], [-3.83, 0.0, 12.44], [-1.28, 0.0, 12.44], [-5.11, 5.11, 13.34], [-2.55, 0.0, 13.34], [-2.55, 1.28, 14.24], [-5.11, 6.38, 14.24], [-3.83, 6.38, 15.15], [-3.83, -1.28, 15.15], [-3.83, 0.0, 16.05], [-1.28, 0.0, 16.05], [-5.11, 5.11, 16.94], [-2.55, 0.0, 16.95], [-2.55, 1.3, 17.86], [-5.1, 6.37, 17.83], [-3.83, 6.38, 18.75], [-3.81, -1.27, 18.77], [-3.72, -0.02, 19.64], [-1.28, -0.02, 19.63], [-2.5, 0.15, 20.33], [-6.99, 1.84, 33.84], [-6.84, -1.43, 33.84], [-4.72, 1.4, 33.26], [-8.55, 0.13, 33.26], [-2.45, 0.97, 32.68], [-2.6, 4.24, 32.68], [-7.71, 0.41, 31.2], [-10.11, 4.8, 31.2], [-3.44, 3.96, 30.62], [-2.17, 0.13, 30.62], [-1.73, 2.4, 30.04], [-9.55, 3.12, 30.04], [-6.99, 1.84, 28.56], [-6.84, -1.43, 28.56], [-4.72, 1.4, 27.98], [-8.55, 0.13, 27.98], [-2.45, 0.97, 27.4], [-2.6, 4.24, 27.4], [-7.7, 0.4, 25.83], [-10.1, 4.79, 25.9], [-3.43, 3.98, 25.29], [-2.16, 0.13, 25.28], [-1.68, 2.39, 24.68], [-9.53, 3.12, 24.78], [-6.92, 1.82, 22.82], [-6.79, -1.44, 23.02], [-4.68, 1.47, 22.56], [-8.52, 0.12, 22.22], [-2.5, 1.02, 22.02], [-2.46, 4.39, 22.11], [-4.44, 6.95, 33.84], [-4.28, 3.68, 33.84], [-9.83, 3.96, 33.26], [-6.0, 5.23, 33.26], [-7.55, 3.52, 32.68], [-5.16, -0.87, 32.68], [-5.16, 5.51, 31.2], [-5.0, 2.24, 31.2], [-6.0, -1.15, 30.62], [-7.27, 2.68, 30.62], [-6.84, 4.95, 30.04], [-4.44, 0.56, 30.04], [-4.44, 6.95, 28.56], [-4.28, 3.68, 28.56], [-9.83, 3.96, 27.98], [-6.0, 5.23, 27.98], [-7.55, 3.52, 27.4], [-5.16, -0.87, 27.4], [-5.17, 5.52, 25.91], [-5.0, 2.23, 25.85], [-5.98, -1.13, 25.27], [-7.26, 2.68, 25.27], [-6.82, 4.98, 24.77], [-4.45, 0.58, 24.68], [-4.4, 6.94, 23.13], [-4.28, 3.75, 23.08], [-9.77, 4.0, 22.72], [-5.94, 5.26, 22.73], [-7.57, 3.8, 22.11], [-4.99, -1.06, 21.9]], "largest_force_eV_per_A": 0.182}, "notes_on_the_results": {"warnings": ["BN's bare levels, and so the dipole, are those of its partly filled plane, and may be far from a real surface's. So may the line-up, where the crystals hardly bond."]}, "run_times": ["structure search with the learned potential PET-MAD and D3 (220 atoms): 1,137 s on 16 vCPUs (AMD EPYC).", "r²SCAN+rVV10 potentials and edges of a bulk crystal in our DFT code (2 atoms): 5 s on 16 vCPUs (AMD EPYC).", "HSE06 band edges of a bulk crystal in our DFT code (2 atoms): 6 s on 16 vCPUs (AMD EPYC).", "r²SCAN+rVV10 relaxation of a slab in our DFT code, 6 runs (60 to 220 atoms): 96 to 3,226 s each on 16 vCPUs (AMD EPYC, Intel Xeon).", "r²SCAN+rVV10 single point of a slab in our DFT code, 2 runs (220 atoms): 255 to 611 s each on 60 vCPUs (AMD EPYC, Intel Xeon).", "r²SCAN+rVV10 single point of a slab in our DFT code, 3 runs (60 to 160 atoms): 79 to 132 s each on 16 vCPUs (Intel Xeon)."]}